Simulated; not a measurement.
{"material": "I4/mmm Sr₃Ti₂O₇(001) on C2/c Bi₂Se₃O₁₀(100)", "family": "junctions of semiconductors and insulators", "design": {"substrate": "Bi2Se3O10", "film": "Sr3Ti2O7", "fit": 1}, "method": "One abrupt interface between two stoichiometric slabs in vacuum, at 0 K, with the film strained to the substrate. Indices are on the axes of each space group's standard setting. Each crystal was relaxed beforehand in r²SCAN+rVV10 in VASP. The learned potential PET-MAD ranked its faces and endings, and with D3 chose the arrangement, and but for magnetic metals and some other magnets set the film's thinning and inner displacements and each slab's far face, which DFT holds as they are. r²SCAN+rVV10 in our DFT code (PAW, 480 eV, dipole correction) relaxed up to 6 Å on each side of the interface, and the same atoms of each slab alone, for up to three pairs of endings. The values are those of the pair with the highest work of separation less the cost of its two cuts, which is the potential's less what the bare slabs gain in DFT. Band edges are those of the unstrained bulk crystals in HSE06, plus any spin–orbit shift, lined up by the atoms' potentials in each slab's middle, and followed to the interface along any field there. The spin–orbit shifts of Bi₂Se₃O₁₀ are HSE06's own, on that build. They're how far the whole zone's edges move, against the mean potential, when the coupling is turned on. The spin–orbit shifts of Sr₃Ti₂O₇ are from r²SCAN in VASP.", "check_against_measurements": {"summary": "The valence offsets were compared with published measurements on 103 pairs, whatever face was measured, and the conduction offsets on 40, many of them derived from measured gaps. They were 0.91 and 0.93 eV off (root mean square). Half of the valence offsets were within 0.38 eV, but 19 missed by over 1 eV, and the worst by 3.9 eV. Sorted afterwards, those with a face that is said to be made neutral by a partly filled plane, or with a warning of a field, did no better than predicting no change, and those with a gap of over 6 eV were about 1.2 eV off. The work and the dipole are unchecked. About a fifth of the library was added after this comparison: most of its magnets, ordered alloys and semimetals, every crystal of over 24 atoms, and those with Pr, Nd or a noble gas.", "properties": {"valence offset": {"bar": "missed, with a mean error in a change of 0.92 eV, against a bar of 0.35 and 1.76 for predicting no change", "least_change_taken_as_resolved": "0.95 eV"}, "conduction offset": {"bar": "missed, with a mean error in a change of 0.70 eV, against a bar of 0.35 and 1.42 for predicting no change", "least_change_taken_as_resolved": "0.95 eV"}}}, "known_limit": "Our DFT code often warns that a k-mesh, which is shifted off Γ, lacks the crystal's symmetry. For 107 bulk crystals with that warning, the HSE06 gaps were within 0.1 eV of VASP's. Its effect on the slabs is untested.", "warnings": ["Only those faces of Bi₂Se₃O₁₀ that have small cells were tried, so it may have one of lower energy.", "Nothing tests how far the two crystals would react in time, or whether this interface could be grown. Other faces, endings or oxygen contents can give very different values."], "caution": "Some of these results are doubtful; see the notes after them.", "substrate": {"formula": "Bi2Se3O10", "space_group": "C2/c", "lattice_lengths_A": [15.754, 7.417, 8.029], "face": "(100)", "cells_in_the_ending": 1, "outer_planes_before_relaxing": "O, SeO at 1.2 Å, O at 1.6 Å, O at 2.7 Å (the cut goes through a plane of Se₂O₄, and leaves it partly filled, with SeO₂)", "on_the_relaxed_bare_face": "each element's outermost atom lies at a depth of 0.0 Å for O, 0.7 Å for Se and 3.1 Å for Bi", "hse06_gap_eV": 4.45, "r2scan_rvv10_gap_without_spin_orbit_coupling_eV": 3.95, "spin_orbit_coupling_included": true, "bare_ionisation_energy_eV": 9.1, "bare_electron_affinity_eV": 4.66}, "film": {"formula": "Sr3Ti2O7", "space_group": "I4/mmm", "lattice_lengths_A": [3.896, 3.896, 20.329], "face": "(001)", "cells_in_the_ending": 1, "outer_planes_before_relaxing": "SrO, TiO₂ at 2.0 Å", "on_the_relaxed_bare_face": "each element's outermost atom lies at a depth of 0.0 Å for O, 0.1 Å for Sr and 1.9 Å for Ti", "note": "The lattice lengths are the unstrained crystal's, and the bare levels the strained film's.", "hse06_gap_eV": 3.45, "r2scan_rvv10_gap_without_spin_orbit_coupling_eV": 2.35, "spin_orbit_coupling_included": true, "bare_ionisation_energy_eV": 4.55, "bare_electron_affinity_eV": 1.1}, "fit": "4 cells of Sr₃Ti₂O₇(001) on 1 of Bi₂Se₃O₁₀(100), with [100] along [010], in 59.5 Å² and 186 atoms; the film is strained by +3.0% and −4.8% in the plane and +0.8% along its normal", "values": {"valence_offset_eV": 1.19, "conduction_offset_eV": 0.2, "work_of_separation_J_per_m2": 1.02, "shortest_distance_across_A": 1.75, "interface_dipole_eV": -3.36, "alignment": "staggered (type II), with the lower conduction edge in Bi₂Se₃O₁₀ and the higher valence edge in Sr₃Ti₂O₇"}, "standard_errors": {}, "definitions": {"valence_offset_eV": "The film's valence edge less the substrate's.", "conduction_offset_eV": "The film's conduction edge less the substrate's.", "work_of_separation_J_per_m2": "The energy to part the interface into two relaxed slabs, with the film still strained.", "shortest_distance_across_A": "The shortest distance between an atom of the substrate and one of the film.", "interface_dipole_eV": "How far joining raises the film's levels against the substrate's, from where a common vacuum level puts them."}, "search": ["the learned potential PET-MAD, with D3's dispersion, relaxed 32 placings, and has a work of separation of 1.09 J/m² for this one", "Bi₂Se₃O₁₀ ends, before relaxing and in one cell of its face, in O, SeO at 1.2 Å, O at 1.6 Å, O at 2.7 Å (the cut goes through a plane of Se₂O₄, and leaves it partly filled, with SeO₂)", "Sr₃Ti₂O₇ ends, before relaxing and in one cell of its face, in SrO, TiO₂ at 2.0 Å"], "other_endings": [], "bonding": "shortest distance across 1.75 Å (O–Se, the film's atom first); contacts within 1.17 times their covalent radii and 0.7 Å of both atoms' shortest: O–Se 1.7 per nm² at 1.75 Å, Sr–O 8.4 per nm² at 2.49–3.04 Å", "structure": {"cell_A": [[7.417, 0.0, 0.0], [0.0, 8.029, 0.0], [0.0, 0.0, 56.0]], "symbols": "O O Se O O Se Se O O Bi Bi O O O O O O O O Bi Bi O O Se Se O O O O Se Se O O O O Se Se O O Bi Bi O O O O O O O O Bi Bi O O Se Se O O O O Se Se O O O O Se Se O O Bi Bi O O O O O O O O Bi Bi O O Se Se O O Se O O O Sr Ti O O Sr O O O Ti Sr O O Sr Ti O O Sr O O O Ti Sr O O Sr Ti O O Sr O O O Ti Sr O O Sr Ti O O Sr O O O Ti Sr O O Sr Ti O O Sr O O O Ti Sr O O Sr Ti O O Sr O O O Ti Sr O O Sr Ti O O Sr O O O Ti Sr O O Sr Ti O O Sr O O O Ti Sr O", "substrate_atoms": 90, "positions_from_the_learned_potential_A": [[2.73, 4.58, 6.86], [4.83, 6.29, 7.38], [4.05, 4.92, 7.72], [5.05, 3.59, 7.93], [3.58, 4.99, 9.4], [0.42, 3.93, 9.27], [6.62, 7.86, 9.31], [0.79, 5.57, 9.53], [6.05, 1.4, 9.15], [2.53, 6.81, 10.22], [4.64, 2.9, 10.11], [1.56, 3.02, 10.15], [5.45, 7.11, 10.33], [0.48, 0.03, 10.52], [6.56, 3.88, 10.49], [2.88, 0.78, 11.78], [4.52, 4.75, 11.96], [2.05, 5.73, 12.01], [5.4, 1.63, 12.03], [0.95, 1.98, 12.1], [6.29, 6.1, 12.17], [2.7, 3.25, 12.78], [4.59, 7.27, 12.97], [3.15, 4.85, 13.02], [4.2, 0.91, 12.97], [0.09, 3.87, 13.44], [7.33, 7.89, 13.44], [1.73, 1.31, 14.55], [5.69, 5.33, 14.55], [0.84, 7.97, 14.81], [6.58, 3.96, 14.81], [5.69, 2.59, 15.07], [1.73, 6.6, 15.07], [7.33, 0.03, 16.18], [0.09, 4.04, 16.18], [4.26, 6.97, 16.6], [3.15, 2.96, 16.6], [4.65, 0.6, 16.66], [2.77, 4.62, 16.66], [6.34, 1.84, 17.46], [1.08, 5.86, 17.46], [5.46, 6.21, 17.56], [1.96, 2.2, 17.56], [4.43, 3.03, 17.81], [2.98, 7.05, 17.81], [6.69, 3.91, 19.08], [0.73, 7.92, 19.08], [5.66, 0.73, 19.33], [1.75, 4.74, 19.33], [4.79, 5.1, 19.43], [2.63, 1.08, 19.43], [6.48, 6.34, 20.23], [0.94, 2.32, 20.23], [6.86, 8.0, 20.29], [0.55, 3.98, 20.29], [3.8, 6.91, 20.71], [3.62, 2.9, 20.71], [5.43, 4.35, 21.82], [1.98, 0.34, 21.82], [4.54, 2.98, 22.08], [2.87, 7.0, 22.08], [1.98, 5.63, 22.34], [5.43, 1.61, 22.34], [3.62, 3.07, 23.45], [3.8, 7.08, 23.45], [0.61, 2.12, 23.81], [6.95, 6.06, 23.86], [0.98, 3.75, 24.13], [6.57, 7.72, 23.92], [2.77, 4.98, 24.73], [4.87, 0.84, 24.69], [1.66, 1.28, 24.85], [5.74, 5.3, 24.77], [0.81, 6.13, 25.1], [6.6, 2.24, 24.82], [3.27, 6.76, 26.5], [4.64, 3.01, 26.36], [2.2, 3.88, 26.68], [5.72, 7.72, 26.57], [1.06, 0.22, 26.72], [6.67, 4.04, 26.5], [2.88, 1.38, 27.43], [5.22, 5.41, 27.84], [3.37, 3.0, 27.55], [4.58, 6.97, 27.6], [7.29, 1.99, 27.31], [0.03, 3.67, 29.07], [7.13, 1.99, 29.12], [5.48, 1.82, 29.22], [0.5, 0.45, 29.04], [1.59, 0.04, 49.14], [7.15, 2.05, 48.95], [5.3, 4.06, 47.22], [7.15, 0.03, 47.16], [1.59, 2.04, 47.19], [7.15, 2.05, 45.19], [5.3, 4.06, 45.2], [7.15, 4.06, 43.25], [5.29, 2.05, 43.25], [5.29, 4.06, 43.22], [7.15, 2.05, 41.42], [5.29, 4.06, 41.25], [7.15, 2.05, 38.94], [5.29, 4.06, 38.77], [7.15, 2.05, 36.97], [1.58, 2.05, 36.94], [7.15, 0.04, 36.94], [5.25, 4.08, 34.98], [7.06, 2.07, 34.96], [5.33, 2.2, 32.74], [7.39, 3.96, 32.96], [7.18, 2.13, 33.11], [5.37, 4.18, 30.93], [0.0, 1.98, 30.88], [5.3, 0.04, 49.14], [3.44, 2.05, 48.95], [1.59, 4.06, 47.22], [3.44, 0.03, 47.16], [5.3, 2.04, 47.19], [3.44, 2.05, 45.19], [1.59, 4.06, 45.2], [3.44, 4.06, 43.25], [1.58, 2.05, 43.25], [1.59, 4.06, 43.22], [3.44, 2.05, 41.42], [1.58, 4.06, 41.25], [3.44, 2.05, 38.94], [1.58, 4.06, 38.77], [3.44, 2.05, 36.97], [5.29, 2.05, 36.94], [3.44, 0.04, 36.94], [1.61, 4.16, 34.97], [3.51, 2.03, 35.0], [1.56, 1.67, 33.11], [3.22, 4.0, 33.02], [3.42, 2.16, 32.88], [1.6, 4.2, 31.05], [3.22, 2.07, 31.07], [1.59, 4.05, 49.14], [7.15, 6.07, 48.95], [5.3, 0.05, 47.22], [7.15, 4.04, 47.16], [1.59, 6.06, 47.19], [7.15, 6.07, 45.19], [5.3, 0.04, 45.2], [7.15, 0.04, 43.25], [5.29, 6.07, 43.25], [5.29, 0.04, 43.22], [7.15, 6.07, 41.42], [5.29, 0.04, 41.25], [7.15, 6.06, 38.94], [5.29, 0.04, 38.77], [7.15, 6.06, 36.97], [1.58, 6.06, 36.94], [7.15, 4.06, 36.94], [5.26, 0.04, 35.0], [7.15, 6.04, 35.01], [5.3, 5.66, 33.04], [6.92, 8.03, 33.0], [7.12, 6.16, 32.93], [5.28, 0.1, 31.06], [7.11, 6.06, 31.1], [5.3, 4.05, 49.14], [3.44, 6.07, 48.95], [1.59, 0.05, 47.22], [3.44, 4.04, 47.16], [5.3, 6.06, 47.19], [3.44, 6.07, 45.19], [1.59, 0.04, 45.2], [3.44, 0.04, 43.25], [1.58, 6.07, 43.25], [1.59, 0.04, 43.22], [3.44, 6.07, 41.42], [1.58, 0.04, 41.25], [3.44, 6.06, 38.94], [1.58, 0.04, 38.77], [3.44, 6.06, 36.97], [5.29, 6.06, 36.94], [3.44, 4.06, 36.94], [1.64, 8.02, 34.97], [3.45, 6.06, 35.01], [1.6, 6.19, 33.04], [3.67, 7.99, 32.97], [3.49, 6.11, 32.92], [1.65, 0.03, 31.19], [3.48, 6.02, 31.04]], "relaxed_positions_A": [[2.73, 4.58, 6.86], [4.83, 6.29, 7.38], [4.05, 4.92, 7.72], [5.05, 3.59, 7.93], [3.58, 4.99, 9.4], [0.42, 3.93, 9.27], [6.62, 7.86, 9.31], [0.79, 5.57, 9.53], [6.05, 1.4, 9.15], [2.53, 6.81, 10.22], [4.64, 2.9, 10.11], [1.56, 3.02, 10.15], [5.45, 7.11, 10.33], [0.48, 0.03, 10.52], [6.56, 3.88, 10.49], [2.88, 0.78, 11.78], [4.52, 4.75, 11.96], [2.05, 5.73, 12.01], [5.4, 1.63, 12.03], [0.95, 1.98, 12.1], [6.29, 6.1, 12.17], [2.7, 3.25, 12.78], [4.59, 7.27, 12.97], [3.15, 4.85, 13.02], [4.2, 0.91, 12.97], [0.09, 3.87, 13.44], [7.33, 7.89, 13.44], [1.73, 1.31, 14.55], [5.69, 5.33, 14.55], [0.84, 7.97, 14.81], [6.58, 3.96, 14.81], [5.69, 2.59, 15.07], [1.73, 6.6, 15.07], [7.33, 0.03, 16.18], [0.09, 4.04, 16.18], [4.26, 6.97, 16.6], [3.15, 2.96, 16.6], [4.65, 0.6, 16.66], [2.77, 4.62, 16.66], [6.34, 1.84, 17.46], [1.08, 5.86, 17.46], [5.46, 6.21, 17.56], [1.96, 2.2, 17.56], [4.43, 3.03, 17.81], [2.98, 7.05, 17.81], [6.69, 3.91, 19.08], [0.73, 7.92, 19.08], [5.66, 0.73, 19.33], [1.75, 4.74, 19.33], [4.79, 5.1, 19.43], [2.63, 1.08, 19.43], [6.48, 6.34, 20.23], [0.94, 2.32, 20.23], [6.86, 8.0, 20.29], [0.55, 3.98, 20.29], [3.8, 6.91, 20.71], [3.62, 2.9, 20.71], [5.43, 4.35, 21.82], [1.98, 0.34, 21.82], [4.54, 2.98, 22.08], [2.87, 7.0, 22.08], [1.98, 5.63, 22.34], [5.43, 1.61, 22.34], [3.62, 3.07, 23.45], [3.8, 7.08, 23.45], [0.62, 2.11, 23.81], [6.96, 6.04, 23.89], [0.99, 3.74, 24.13], [6.57, 7.71, 23.91], [2.77, 4.98, 24.77], [4.89, 0.82, 24.74], [1.66, 1.27, 24.84], [5.74, 5.31, 24.8], [0.82, 6.13, 25.11], [6.6, 2.23, 24.81], [3.29, 6.74, 26.5], [4.66, 3.01, 26.38], [2.23, 3.87, 26.71], [5.73, 7.71, 26.57], [1.08, 0.23, 26.75], [6.7, 4.02, 26.57], [2.92, 1.36, 27.4], [5.23, 5.39, 27.85], [3.4, 2.99, 27.58], [4.59, 6.95, 27.61], [7.3, 1.97, 27.3], [-0.02, 3.68, 29.03], [7.11, 1.98, 29.14], [5.47, 1.76, 29.18], [0.54, 0.47, 29.03], [1.57, 0.05, 49.17], [7.13, 2.06, 48.99], [5.28, 4.07, 47.25], [7.13, 0.04, 47.2], [1.57, 2.05, 47.23], [7.13, 2.06, 45.22], [5.28, 4.07, 45.24], [7.13, 4.07, 43.29], [5.27, 2.06, 43.28], [5.27, 4.07, 43.26], [7.13, 2.06, 41.46], [5.27, 4.07, 41.28], [7.13, 2.06, 38.98], [5.27, 4.07, 38.8], [7.13, 2.06, 37.0], [1.57, 2.06, 36.97], [7.13, 0.06, 36.98], [5.23, 4.1, 35.02], [7.04, 2.08, 34.99], [5.31, 2.2, 32.76], [7.36, 3.96, 32.98], [7.15, 2.13, 33.16], [5.32, 4.18, 31.01], [-0.02, 2.0, 30.87], [5.28, 0.05, 49.17], [3.42, 2.06, 48.99], [1.57, 4.07, 47.25], [3.42, 0.04, 47.2], [5.28, 2.05, 47.23], [3.42, 2.06, 45.22], [1.57, 4.07, 45.24], [3.42, 4.07, 43.29], [1.56, 2.06, 43.28], [1.57, 4.07, 43.26], [3.42, 2.06, 41.46], [1.56, 4.07, 41.28], [3.42, 2.06, 38.98], [1.57, 4.07, 38.8], [3.42, 2.06, 37.0], [5.27, 2.06, 36.97], [3.42, 0.06, 36.98], [1.59, 4.16, 35.01], [3.48, 2.05, 35.01], [1.54, 1.68, 33.12], [3.2, 4.01, 33.03], [3.4, 2.16, 32.91], [1.57, 4.22, 31.09], [3.21, 2.07, 31.08], [1.57, 4.06, 49.17], [7.13, 6.08, 48.99], [5.28, 0.06, 47.25], [7.13, 4.05, 47.2], [1.57, 6.07, 47.23], [7.13, 6.08, 45.22], [5.28, 0.05, 45.24], [7.13, 0.06, 43.29], [5.27, 6.08, 43.28], [5.27, 0.06, 43.26], [7.13, 6.08, 41.46], [5.27, 0.05, 41.28], [7.13, 6.08, 38.98], [5.27, 0.06, 38.8], [7.13, 6.08, 37.0], [1.57, 6.08, 36.97], [7.13, 4.07, 36.98], [5.24, 0.05, 35.04], [7.13, 6.06, 35.02], [5.28, 5.68, 33.07], [6.9, 8.04, 33.02], [7.1, 6.16, 32.97], [5.25, 0.09, 31.11], [7.09, 6.07, 31.12], [5.28, 4.06, 49.17], [3.42, 6.08, 48.99], [1.57, 0.06, 47.25], [3.42, 4.05, 47.2], [5.28, 6.07, 47.23], [3.42, 6.08, 45.22], [1.57, 0.05, 45.24], [3.42, 0.06, 43.29], [1.56, 6.08, 43.28], [1.57, 0.06, 43.26], [3.42, 6.08, 41.46], [1.56, 0.05, 41.28], [3.42, 6.08, 38.98], [1.57, 0.06, 38.8], [3.42, 6.08, 37.0], [5.27, 6.08, 36.97], [3.42, 4.07, 36.98], [1.61, 8.04, 35.01], [3.43, 6.07, 35.02], [1.57, 6.2, 33.05], [3.65, 8.0, 33.0], [3.46, 6.12, 32.97], [1.63, 0.02, 31.23], [3.47, 6.04, 31.05]], "largest_force_eV_per_A": 0.12}, "notes_on_the_results": {"warnings": ["Bi₂Se₃O₁₀'s bare levels, and so the dipole, are those of its partly filled plane, and may be far from a real surface's. So may the line-up, where the crystals hardly bond.", "The joined cell has rearranged, moving an atom of O in Bi₂Se₃O₁₀ by 2.4 Å, and another search could end elsewhere.", "Alone, the slab of Bi₂Se₃O₁₀ has rearranged, moving an atom of O by 1.4 Å. Its bare levels are that slab's, and the work is measured against it.", "The comparison with measurements had no search of the whole zone, and took every spin–orbit shift from r²SCAN, so it doesn't test how the edges of Bi₂Se₃O₁₀ are found here."]}, "run_times": ["structure search with the learned potential PET-MAD and D3 (186 atoms): 597 s on 16 vCPUs (AMD EPYC).", "r²SCAN+rVV10 potentials and edges of a bulk crystal in our DFT code, 2 runs (12 to 30 atoms): 9 to 12 s each on 16 vCPUs (AMD EPYC).", "HSE06 band edges of a bulk crystal in our DFT code (30 atoms): 10 s on 60 vCPUs (AMD EPYC).", "HSE06 band edges of a bulk crystal in our DFT code (12 atoms): 14 s on 16 vCPUs (AMD EPYC).", "r²SCAN+rVV10 relaxation of a slab in our DFT code, 3 runs (90 to 186 atoms): 62 to 946 s each on 16 vCPUs (Intel Xeon).", "r²SCAN+rVV10 single point of a slab in our DFT code, 3 runs (90 to 186 atoms): 180 to 458 s each on 16 vCPUs (Intel Xeon).", "HSE06 band edges of Bi₂Se₃O₁₀, at listed points and over the zone, in our DFT code (30 atoms): 31 s on 16 vCPUs (Intel Xeon).", "HSE06 band edges of Bi₂Se₃O₁₀ over the zone, without and with spin–orbit coupling, each started from r²SCAN, in our DFT code (30 atoms): 659 s on 16 vCPUs (Intel Xeon).", "HSE06 band edges of Sr₃Ti₂O₇, at listed points and over the zone, in our DFT code (12 atoms): 17 s on 16 vCPUs (AMD EPYC)."]}